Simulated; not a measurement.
{"property": "binding of a point defect to a dislocation", "host": "Rh", "host_structure": "fcc", "dislocation": "1/2⟨110⟩ edge dislocation", "burgers_vector": "1/2⟨110⟩, 2.67 Å long", "line": "⟨112⟩", "glide_plane": "{111}", "defect": "Ar in place of Rh", "series": ["Substitutes for Rh, and its vacancy, at the 1/2⟨110⟩ edge dislocation in Rh, by defect", "Ar in place of Rh at the dislocations of Rh, by dislocation", "Substitutional Ar at the 1/2⟨110⟩ edge dislocation in fcc elements, by host"], "definition": "The defect's energy in the perfect crystal less that at its best place found at the core, each over the same cell without it, so that a positive value means attraction. The defect is defined by the atoms added and removed, and may take any shape.", "cell": "A periodic cell of 744 atoms, 9.3 Å long along the line, has two straight dislocations of opposite sign. Each lies 24 Å from the nearest other, and the cell was strained to cancel its mean normal stresses across the line, which leaves shear stresses of up to 1.4 GPa. Like dislocations repeat every 42 Å on a glide plane, which makes a split or spread core narrower than a lone one. One dislocation takes the defect.", "method": "Plane-wave PAW DFT in our DFT code, at 0 K, with no vibrations or spin–orbit coupling. Every run has a cutoff of 330 eV (the middle of its fade, and below the program's default for many elements), with our DFT code's larger frozen core for Rh, and Gaussian smearing of 0.25 eV. PBEsol relaxed the structures, at its own lattice. The values in r²SCAN and RPBE are single points on those, scaled to each one's own volume. Each supercell's energy follows our DFT code's search for lower electronic states, magnetic ones included. The reference is a perfect supercell of 288 atoms with the same length along the line. Forces are under 0.02 eV/Å, with the atoms over 11 Å across the line from the defect held, on a 1×1×2 k-mesh that is shifted by a quarter step. Half-shifted meshes of 2×2×7 and 3×3×7 in the two cells, run from the same moments with no new search, change PBEsol's binding by -0.08 eV, which is added to each method's value. They also decide between places within 0.08 eV.", "search": "At the core the learned potential PET-MAD made 47 relaxations, from unlike sites and from random leaps. DFT relaxed 5 structures: the lowest of those and some sites picked for their strain or bonding. The perfect crystal was searched likewise, with 1 in DFT.", "known_errors": "This kind of calculation narrowly missed its check against measurements. r²SCAN gave 9 of 13 bindings within a factor of 1.5 (median error 18%), while H in Al, N in Fe, O in Ta and Ag in Al were 36 to 70% too weak. Differences between like cases had 13 of 16 signs right, but a median error of 53%, where 50% was allowed. That covers only the hosts Al, Fe, Ni, Cu, Ag, Ta and W. In a test with embedded-atom potentials, this cell bound a vacancy 16% more strongly in Al and 26% more strongly in Cu than a cell over twice as wide. In 5 DFT repeats, a line at least half as long again changed the binding by 0.015 eV (3%) on average. In 11 random cases, a search twice as wide and from another seed changed none by over 0.03 eV (3%). On nine bindings in Al, Cu, Mo and W, eight of them in smaller cells, r²SCAN in VASP differed by 0.012 eV (2%) on average, and by at most 0.035 eV (9%). On 27 in Al, Nb and Ta it differed by 0.029 eV (4%) on average, and most for Fe, whose moments differed too: by 0.12 eV (14%) in Ta, and by 0.23 eV in Nb, where our DFT code found no binding. In 58 tests of r²SCAN, PBEsol and RPBE on small cells, these settings gave forces within 0.5% of those at 600 eV with the default cores.", "binding_energy_eV": {"PBEsol": 1.45, "r²SCAN": 1.56, "RPBE": 1.43}, "agreement": "All find attraction. They span 0.13 eV, or 9% of their mean size.", "by_place": {"about": "PBEsol's binding at each unlike place that it relaxed, on the relaxations' mesh, plus the finer meshes' change of the best place's binding. So the other rows can be 0.1 eV off.", "columns": ["x from the core's middle (Å)", "y", "the clean site's volume (% over the crystal's)", "nearest atoms", "binding (eV)"], "rows": [[-2.8, 1.4, 6.7, "12 Rh at 2.62–3.16 Å", 1.45], [-4.2, 1.4, 7.6, "13 Rh at 2.66–3.23 Å", 1.38], [-4.9, -0.6, -2.3, "11 Rh at 2.49–2.94 Å", 0.3], [18.4, -0.3, 0.0, "12 Rh at 2.72–2.80 Å", 0.03, "between the dislocations"], [-3.7, -3.1, -3.2, "12 Rh at 2.58–2.84 Å", -0.16]]}, "structures_in_PBEsol": {"about": "Of the main states. Atoms are given in Å from the guest, with z along the line, and at the core y normal to {111}. The crystal's nearest neighbours are 2.67 Å apart. A Löwdin charge depends on its basis, and suits only a comparison of the two places.", "clean_core": {"atoms_unlike_the_crystal's_by_common_neighbour_analysis_in_4.63_ang_of_line": {"hcp": 10, "other": 8}}, "at_the_core": {"ang_from_the_core's_middle": 3.1, "side": "away from the extra half-plane (stretched)", "clean_site's_Voronoi_volume_percent_over_the_crystal's": 6.7, "nearest_atoms": "12 Rh at 2.62–3.16 Å", "ang_off_its_site": 0.2, "host_atoms_that_moved_over_0.3_bonds": 0, "Lowdin_charge_e": 0.28, "moment_added_to_the_cell_muB": 0.0, "atoms": ["Ar 0.00 0.00 0.00", "Rh -1.43 2.08 0.69", "Rh 0.08 2.02 -1.75", "Rh 0.45 -2.40 -1.12", "Rh 1.72 2.02 0.76", "Rh 1.75 -0.12 -2.22", "Rh -1.41 -0.11 2.46", "Rh -0.85 -2.41 1.26", "Rh -1.68 -0.13 -2.50", "Rh 1.69 -0.14 2.53", "Rh -3.05 -0.06 -0.15", "Rh 1.71 -2.34 1.17", "Rh 3.16 -0.13 0.15", "Rh -2.09 -2.32 -1.03", "Rh 0.14 1.96 3.00", "Rh -2.74 2.11 -1.67", "Rh 2.97 -2.32 -1.17", "Rh 3.06 2.00 -1.57"]}, "in_the_perfect_crystal": {"nearest_atoms": "12 Rh at 2.74–2.76 Å", "ang_off_its_site": 0.0, "host_atoms_that_moved_over_0.3_bonds": 0, "Lowdin_charge_e": 0.33, "moment_added_to_the_cell_muB": 0.0, "atoms": ["Ar 0.00 0.00 0.00", "Rh 1.37 0.00 2.37", "Rh -1.38 0.00 2.37", "Rh 1.37 0.01 -2.37", "Rh -1.38 0.00 -2.37", "Rh 1.37 -2.24 -0.79", "Rh 0.00 -2.24 1.59", "Rh -1.38 -2.24 -0.79", "Rh -1.38 2.25 0.79", "Rh 1.37 2.25 0.79", "Rh 2.75 0.00 0.00", "Rh 0.00 2.25 -1.59", "Rh -2.76 0.00 0.00", "Rh 0.00 -2.17 -3.07", "Rh 0.00 2.18 3.06", "Rh 2.66 -2.17 1.53", "Rh -2.66 -2.17 1.53", "Rh 2.66 2.18 -1.54", "Rh -2.66 2.18 -1.54"]}}, "run_times": ["PBEsol relaxation of the host alone in the dipole's cell, with a search for lower electronic states, in our DFT code (744 atoms): 226 s on one H200.", "a search of a defect's sites and shapes, with the learned potential PET-MAD, 2 runs (288 to 744 atoms): 142 to 238 s each on 16 vCPUs (AMD EPYC).", "PBEsol relaxation of the defect in the dipole's cell, with a search for lower electronic states, in our DFT code, 5 runs (744 atoms): 220 to 233 s each on one H100.", "PBEsol single point of the host alone in the dipole's cell, on a finer mesh, in our DFT code (744 atoms): 194 s on one H200.", "PBEsol single point of the defect in the dipole's cell, on a finer mesh, in our DFT code, which lacked memory, which ended unfinished, 2 runs: 2 to 3 s each on 32 vCPUs (AMD EPYC).", "PBEsol single point of the host alone in the dipole's cell, on a finer mesh, in our DFT code (744 atoms): 136 s on one H100.", "PBEsol single point of the defect in the dipole's cell, on a finer mesh, in our DFT code, 2 runs (744 atoms): 232 to 235 s each on one H100.", "r²SCAN single point of the defect in the dipole's cell, with a search for lower electronic states, in our DFT code (744 atoms): 380 s on one H100.", "r²SCAN single point of the host alone in the dipole's cell, with a search for lower electronic states, in our DFT code (744 atoms): 344 s on one H200.", "RPBE single point of the defect in the dipole's cell, with a search for lower electronic states, in our DFT code (744 atoms): 211 s on one H100.", "RPBE single point of the host alone in the dipole's cell, with a search for lower electronic states, in our DFT code (744 atoms): 210 s on one H200.", "PBEsol relaxation of the host alone in the perfect supercell, with a search for lower electronic states, in our DFT code (288 atoms): 783 s on 16 vCPUs (AMD EPYC).", "PBEsol relaxation of the defect in the perfect supercell, with a search for lower electronic states, in our DFT code (288 atoms): 32 s on one H100.", "PBEsol single point of the host alone in the perfect supercell, on a finer mesh, in our DFT code (288 atoms): 35 s on one H200.", "PBEsol single point of the defect in the perfect supercell, on a finer mesh, in our DFT code (288 atoms): 35 s on one H100.", "r²SCAN single point of the defect in the perfect supercell, with a search for lower electronic states, in our DFT code (288 atoms): 44 s on one H100.", "r²SCAN single point of the host alone in the perfect supercell, with a search for lower electronic states, in our DFT code (288 atoms): 1,391 s on 16 vCPUs (AMD EPYC).", "RPBE single point of the defect in the perfect supercell, with a search for lower electronic states, in our DFT code (288 atoms): 28 s on one H100.", "RPBE single point of the host alone in the perfect supercell, with a search for lower electronic states, in our DFT code (288 atoms): 789 s on 16 vCPUs (AMD EPYC)."]}